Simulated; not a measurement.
{"material": "Pm-3m LaAlO₃(110) on Fm-3m GeTe(110)", "family": "junctions of semiconductors and insulators", "design": {"substrate": "GeTe Fm-3m", "film": "LaAlO3 Pm-3m", "fit": 1}, "method": "One abrupt interface between two stoichiometric slabs in vacuum, at 0 K, with the film strained to the substrate. Indices are on the axes of each space group's standard setting. Each crystal was relaxed beforehand in r²SCAN+rVV10 in VASP. The learned potential PET-MAD ranked its faces and endings, and with D3 chose the arrangement, and but for magnetic metals and some other magnets set the film's thinning and inner displacements and each slab's far face, which DFT holds as they are. r²SCAN+rVV10 in our DFT code (PAW, 480 eV, dipole correction) relaxed up to 6 Å on each side of the interface, and the same atoms of each slab alone, for up to three pairs of endings. The values are those of the pair with the highest work of separation less the cost of its two cuts, which is the potential's less what the bare slabs gain in DFT. Band edges are those of the unstrained bulk crystals in HSE06, plus any spin–orbit shift from r²SCAN in VASP, lined up by the atoms' potentials in each slab's middle, and followed to the interface along any field there.", "check_against_measurements": {"summary": "The valence offsets were compared with published measurements on 103 pairs, whatever face was measured, and the conduction offsets on 40, many of them derived from measured gaps. They were 0.91 and 0.93 eV off (root mean square). Half of the valence offsets were within 0.38 eV, but 19 missed by over 1 eV, and the worst by 3.9 eV. Sorted afterwards, those with a face that is said to be made neutral by a partly filled plane, or with a warning of a field, did no better than predicting no change, and those with a gap of over 6 eV were about 1.2 eV off. The work and the dipole are unchecked. About a fifth of the library was added after this comparison: most of its magnets, ordered alloys and semimetals, every crystal of over 24 atoms, and those with Pr, Nd or a noble gas.", "properties": {"valence offset": {"bar": "missed, with a mean error in a change of 0.92 eV, against a bar of 0.35 and 1.76 for predicting no change", "least_change_taken_as_resolved": "0.95 eV"}, "conduction offset": {"bar": "missed, with a mean error in a change of 0.70 eV, against a bar of 0.35 and 1.42 for predicting no change", "least_change_taken_as_resolved": "0.95 eV"}}}, "known_limit": "Our DFT code often warns that a k-mesh, which is shifted off Γ, lacks the crystal's symmetry. For 107 bulk crystals with that warning, the HSE06 gaps were within 0.1 eV of VASP's. Its effect on the slabs is untested.", "warnings": ["Spin–orbit coupling may close or invert GeTe's gap, which these edges don't allow for, so they may be out by a few tenths of an eV.", "Nothing tests how far the two crystals would react in time, or whether this interface could be grown. Other faces, endings or oxygen contents can give very different values."], "caution": "Some of these results are doubtful; see the notes after them.", "substrate": {"formula": "GeTe", "space_group": "Fm-3m", "lattice_lengths_A": [5.945, 5.945, 5.945], "face": "(110)", "cells_in_the_ending": 1, "outer_planes_before_relaxing": "GeTe, GeTe at 2.1 Å", "on_the_relaxed_bare_face": "each element's outermost atom lies at a depth of 0.0 Å for Te and 0.3 Å for Ge", "hse06_gap_eV": 0.28, "r2scan_rvv10_gap_without_spin_orbit_coupling_eV": 0.12, "spin_orbit_coupling_included": true, "bare_ionisation_energy_eV": 4.54, "bare_electron_affinity_eV": 4.26}, "film": {"formula": "LaAlO3", "space_group": "Pm-3m", "lattice_lengths_A": [3.775, 3.775, 3.775], "face": "(110)", "cells_in_the_ending": 1, "outer_planes_before_relaxing": "O, LaAlO at 1.3 Å, O₂ at 2.7 Å (the cut goes through a plane of O₂, and leaves it partly filled, with O)", "on_the_relaxed_bare_face": "each element's outermost atom lies at a depth of 0.0 Å for O, 1.0 Å for La and 1.1 Å for Al", "note": "The lattice lengths are the unstrained crystal's, and the bare levels the strained film's.", "hse06_gap_eV": 4.87, "r2scan_rvv10_gap_without_spin_orbit_coupling_eV": 4.0, "spin_orbit_coupling_included": true, "bare_ionisation_energy_eV": 7.66, "bare_electron_affinity_eV": 2.79}, "fit": "4 cells of LaAlO₃(110) on 3 of GeTe(110), with [001] along [1-1-2], in 75.0 Å² and 206 atoms; the film is strained by −3.6% and −3.6% in the plane and +2.0% along its normal", "values": {"valence_offset_eV": -3.83, "conduction_offset_eV": 0.76, "work_of_separation_J_per_m2": 0.45, "shortest_distance_across_A": 1.99, "interface_dipole_eV": -0.71, "alignment": "straddling (type I), with the lower conduction edge in GeTe and the higher valence edge in GeTe"}, "standard_errors": {}, "definitions": {"valence_offset_eV": "The film's valence edge less the substrate's.", "conduction_offset_eV": "The film's conduction edge less the substrate's.", "work_of_separation_J_per_m2": "The energy to part the interface into two relaxed slabs, with the film still strained.", "shortest_distance_across_A": "The shortest distance between an atom of the substrate and one of the film.", "interface_dipole_eV": "How far joining raises the film's levels against the substrate's, from where a common vacuum level puts them."}, "search": ["the learned potential PET-MAD, with D3's dispersion, relaxed 32 placings, and has a work of separation of 0.56 J/m² for this one", "GeTe ends, before relaxing and in one cell of its face, in GeTe, GeTe at 2.1 Å", "LaAlO₃ ends, before relaxing and in one cell of its face, in O, LaAlO at 1.3 Å, O₂ at 2.7 Å (the cut goes through a plane of O₂, and leaves it partly filled, with O)"], "other_endings": [], "bonding": "shortest distance across 1.99 Å (O–Ge, the film's atom first); contacts within 1.17 times their covalent radii and 0.7 Å of both atoms' shortest: O–Ge 2.7 per nm² at 1.99–2.01 Å, La–Te 2.7 per nm² at 3.35–3.36 Å, La–Ge 1.3 per nm² at 3.49 Å", "structure": {"cell_A": [[4.204, 5.945, 0.0], [-8.407, 5.945, 0.0], [0.0, 0.0, 56.0]], "symbols": "Ge Te Ge Te Ge Te Ge Te Ge Te Ge Te Ge Te Ge Te Ge Te Ge Te Ge Te Ge Te Ge Te Ge Te Ge Te Ge Te Ge Te Ge Te Ge Te Ge Te Ge Te Ge Te Ge Te Ge Te Ge Te Ge Te Ge Te Ge Te Ge Te Ge Te Ge Te Ge Te Ge Te O La Al O O O La Al O O O La Al O O O La Al O O O La Al O O O La Al O O O La Al O O O La Al O O O La Al O O O La Al O O O La Al O O O La Al O O O La Al O O O La Al O O O La Al O O O La Al O O O La Al O O O La Al O O O La Al O O O La Al O O O La Al O O O La Al O O O La Al O O O La Al O O O La Al O O O La Al O O O La Al O O O La Al O O", "substrate_atoms": 66, "positions_from_the_learned_potential_A": [[-4.2, 6.12, 7.42], [-4.2, 8.83, 7.12], [-2.1, 8.98, 9.01], [-2.1, 5.88, 9.25], [-4.2, 6.14, 11.54], [-4.2, 8.86, 11.45], [-2.1, 8.92, 13.49], [-2.1, 5.94, 13.49], [-4.2, 5.94, 15.59], [-4.2, 8.92, 15.59], [-2.1, 8.92, 17.69], [-2.1, 5.94, 17.69], [-4.2, 5.94, 19.79], [-4.2, 8.92, 19.79], [-2.1, 8.92, 21.9], [-2.1, 5.94, 21.9], [-4.21, 5.77, 23.85], [-4.26, 8.97, 23.9], [-2.05, 8.8, 26.09], [-2.14, 5.93, 26.33], [-4.26, 5.68, 28.05], [-4.02, 8.89, 27.96], [0.0, 0.17, 7.42], [0.0, 2.89, 7.12], [2.11, 3.04, 9.01], [-6.3, 5.88, 9.25], [0.0, 0.19, 11.54], [-0.0, 2.92, 11.45], [-6.31, 8.92, 13.49], [-6.31, 5.94, 13.49], [0.0, 0.0, 15.59], [0.0, 2.97, 15.59], [2.1, 2.97, 17.69], [-6.31, 5.94, 17.69], [0.0, 0.0, 19.79], [0.0, 2.97, 19.79], [2.1, 2.97, 21.9], [-6.31, 5.94, 21.9], [4.05, 5.8, 24.02], [0.02, 3.01, 23.97], [-6.28, 8.84, 26.21], [-6.28, 5.99, 26.25], [-3.99, 11.55, 28.41], [0.03, 2.91, 28.2], [0.0, 6.12, 7.42], [0.0, 8.83, 7.12], [-2.1, 3.04, 9.01], [2.1, 5.88, 9.25], [0.0, 6.14, 11.54], [-0.0, 8.86, 11.45], [-2.1, 2.97, 13.49], [2.1, 5.94, 13.49], [0.0, 5.94, 15.59], [-0.0, 8.92, 15.59], [-2.1, 2.97, 17.69], [2.1, 5.94, 17.69], [0.0, 5.94, 19.79], [-0.0, 8.92, 19.79], [-2.1, 2.97, 21.9], [2.1, 5.94, 21.9], [0.14, 5.76, 24.03], [-4.14, 3.01, 23.88], [-2.14, 2.79, 26.25], [2.09, 5.95, 26.09], [-0.26, 5.59, 28.45], [-0.15, 8.93, 28.06], [-3.01, 2.19, 48.88], [0.9, 6.12, 47.85], [-4.2, 3.04, 47.77], [-1.31, 7.68, 48.03], [-5.38, 3.87, 46.52], [-3.32, 2.42, 46.33], [-1.17, 7.59, 45.05], [-2.21, 1.63, 45.09], [0.95, 6.08, 45.08], [-3.24, 2.36, 43.68], [-5.35, 3.85, 43.74], [-3.27, 9.06, 42.36], [-4.32, 3.12, 42.36], [-1.16, 7.58, 42.36], [-5.37, 3.86, 41.0], [-3.27, 2.38, 41.0], [-1.17, 7.58, 39.64], [-6.42, 4.61, 39.64], [-3.27, 9.06, 39.64], [-3.27, 2.38, 38.28], [-5.37, 3.86, 38.28], [-3.27, 9.06, 36.92], [-4.32, 3.12, 36.92], [-1.16, 7.58, 36.92], [-5.34, 3.87, 35.52], [-3.25, 2.37, 35.59], [-1.18, 7.6, 34.24], [-6.41, 4.59, 34.15], [-3.23, 9.04, 34.24], [-3.35, 2.4, 32.99], [-5.4, 3.85, 32.72], [-3.29, 9.08, 31.28], [-4.2, 3.03, 31.52], [-1.28, 7.68, 31.28], [-2.93, 2.14, 30.51], [-7.21, 5.16, 48.88], [-3.3, 9.09, 47.85], [-0.0, 0.07, 47.77], [2.89, 4.71, 48.03], [-1.17, 0.89, 46.52], [-7.53, 5.39, 46.33], [3.03, 4.61, 45.05], [-6.41, 4.6, 45.09], [-3.26, 9.05, 45.08], [-7.45, 5.33, 43.68], [-1.15, 0.88, 43.74], [0.94, 6.09, 42.36], [-0.12, 0.15, 42.36], [3.04, 4.6, 42.36], [-1.17, 0.89, 41.0], [-7.47, 5.35, 41.0], [3.04, 4.61, 39.64], [-2.22, 1.63, 39.64], [0.94, 6.09, 39.64], [-7.47, 5.35, 38.28], [-1.17, 0.89, 38.28], [0.94, 6.09, 36.92], [-0.12, 0.15, 36.92], [3.04, 4.6, 36.92], [-1.15, 0.89, 35.53], [-7.46, 5.35, 35.54], [3.04, 4.61, 34.27], [-2.21, 1.64, 34.21], [0.94, 6.08, 34.2], [-3.32, 11.24, 32.84], [-1.21, 0.88, 32.76], [0.91, 6.12, 31.54], [-0.06, 0.1, 31.54], [2.89, 4.71, 31.23], [-7.37, 5.35, 30.19], [-0.9, 5.16, 48.88], [-1.2, 3.14, 47.85], [-2.1, 6.01, 47.77], [-3.42, 4.71, 48.03], [-3.27, 6.84, 46.52], [-1.22, 5.39, 46.33], [-3.28, 4.61, 45.05], [-0.11, 4.6, 45.09], [-1.15, 3.11, 45.08], [-1.14, 5.33, 43.68], [-3.25, 6.82, 43.74], [-5.37, 6.09, 42.36], [-2.22, 6.09, 42.36], [-3.27, 4.6, 42.36], [-3.27, 6.83, 41.0], [-1.17, 5.35, 41.0], [-3.27, 4.61, 39.64], [-4.32, 7.58, 39.64], [-5.37, 6.09, 39.64], [-1.17, 5.35, 38.28], [-3.27, 6.83, 38.28], [-5.37, 6.09, 36.92], [-2.22, 6.09, 36.92], [-3.27, 4.6, 36.92], [-3.26, 6.8, 35.51], [-1.16, 5.34, 35.56], [-3.28, 4.61, 34.23], [-4.31, 7.58, 34.18], [-5.37, 6.09, 34.11], [-1.2, 5.39, 32.87], [-3.31, 6.89, 32.67], [-5.4, 6.1, 31.41], [-2.15, 6.06, 31.5], [-3.37, 4.67, 31.35], [-1.08, 5.3, 30.21], [-5.11, 8.13, 48.88], [-5.4, 6.12, 47.85], [2.1, 3.04, 47.77], [0.79, 1.74, 48.03], [0.93, 3.87, 46.52], [-5.43, 8.36, 46.33], [0.93, 1.64, 45.05], [-4.31, 7.57, 45.09], [-5.36, 6.08, 45.08], [-5.35, 8.3, 43.68], [0.95, 3.85, 43.74], [-1.17, 3.12, 42.36], [1.99, 3.12, 42.36], [0.94, 1.63, 42.36], [0.94, 3.86, 41.0], [-5.37, 8.32, 41.0], [0.94, 1.63, 39.64], [-0.12, 4.61, 39.64], [-1.16, 3.12, 39.64], [-5.37, 8.32, 38.28], [0.94, 3.86, 38.28], [-1.17, 3.12, 36.92], [1.99, 3.12, 36.92], [0.94, 1.63, 36.92], [0.95, 3.84, 35.52], [-5.35, 8.29, 35.6], [0.94, 1.64, 34.23], [-0.11, 4.6, 34.19], [-1.16, 3.12, 34.16], [-5.41, 8.43, 33.0], [0.92, 3.91, 32.75], [-1.17, 3.16, 31.37], [2.08, 3.06, 31.56], [0.82, 1.7, 31.47], [-5.19, 8.12, 30.49]], "relaxed_positions_A": [[-4.2, 6.12, 7.42], [-4.2, 8.83, 7.12], [-2.1, 8.98, 9.01], [-2.1, 5.88, 9.25], [-4.2, 6.14, 11.54], [-4.2, 8.86, 11.45], [-2.1, 8.92, 13.49], [-2.1, 5.94, 13.49], [-4.2, 5.94, 15.59], [-4.2, 8.92, 15.59], [-2.1, 8.92, 17.69], [-2.1, 5.94, 17.69], [-4.2, 5.94, 19.79], [-4.2, 8.92, 19.79], [-2.1, 8.92, 21.9], [-2.1, 5.94, 21.9], [-4.19, 5.75, 23.83], [-4.24, 8.92, 23.91], [-2.05, 8.82, 26.15], [-2.14, 5.95, 26.3], [-4.23, 5.74, 28.06], [-4.11, 8.92, 27.89], [0.0, 0.17, 7.42], [0.0, 2.89, 7.12], [2.11, 3.04, 9.01], [-6.3, 5.88, 9.25], [0.0, 0.19, 11.54], [-0.0, 2.92, 11.45], [-6.31, 8.92, 13.49], [-6.31, 5.94, 13.49], [0.0, 0.0, 15.59], [0.0, 2.97, 15.59], [2.1, 2.97, 17.69], [-6.31, 5.94, 17.69], [0.0, 0.0, 19.79], [0.0, 2.97, 19.79], [2.1, 2.97, 21.9], [-6.31, 5.94, 21.9], [4.07, 5.76, 23.99], [-0.06, 2.99, 24.01], [-6.28, 8.87, 26.15], [-6.29, 6.02, 26.28], [-4.02, 11.56, 28.37], [0.12, 2.94, 28.19], [0.0, 6.12, 7.42], [0.0, 8.83, 7.12], [-2.1, 3.04, 9.01], [2.1, 5.88, 9.25], [0.0, 6.14, 11.54], [-0.0, 8.86, 11.45], [-2.1, 2.97, 13.49], [2.1, 5.94, 13.49], [0.0, 5.94, 15.59], [0.0, 8.92, 15.59], [-2.1, 2.97, 17.69], [2.1, 5.94, 17.69], [0.0, 5.94, 19.79], [0.0, 8.92, 19.79], [-2.1, 2.97, 21.9], [2.1, 5.94, 21.9], [0.13, 5.77, 24.0], [-4.15, 2.99, 23.92], [-2.07, 2.79, 26.21], [2.08, 5.97, 26.05], [-0.27, 5.6, 28.4], [-0.25, 9.03, 28.22], [-2.99, 2.08, 48.85], [0.92, 6.01, 47.83], [-4.19, 2.93, 47.74], [-1.3, 7.57, 48.0], [-5.36, 3.76, 46.49], [-3.31, 2.31, 46.3], [-1.16, 7.48, 45.02], [-2.19, 1.52, 45.06], [0.96, 5.97, 45.05], [-3.23, 2.25, 43.65], [-5.33, 3.74, 43.71], [-3.25, 8.95, 42.33], [-4.3, 3.01, 42.33], [-1.15, 7.47, 42.33], [-5.35, 3.75, 40.97], [-3.25, 2.27, 40.97], [-1.15, 7.47, 39.61], [-6.4, 4.5, 39.61], [-3.25, 8.95, 39.61], [-3.25, 2.27, 38.25], [-5.35, 3.75, 38.25], [-3.25, 8.95, 36.89], [-4.3, 3.01, 36.89], [-1.15, 7.47, 36.89], [-5.31, 3.76, 35.48], [-3.22, 2.25, 35.57], [-1.17, 7.48, 34.17], [-6.4, 4.47, 34.12], [-3.22, 8.93, 34.25], [-3.34, 2.28, 32.95], [-5.39, 3.73, 32.68], [-3.24, 8.97, 31.13], [-4.17, 2.91, 31.47], [-1.25, 7.54, 31.28], [-2.9, 2.01, 30.47], [-7.19, 5.05, 48.85], [-3.29, 8.98, 47.83], [0.02, -0.04, 47.74], [2.91, 4.6, 48.0], [-1.16, 0.78, 46.49], [-7.51, 5.28, 46.3], [3.05, 4.51, 45.02], [-6.4, 4.49, 45.06], [-3.24, 8.95, 45.05], [-7.43, 5.22, 43.65], [-1.13, 0.77, 43.71], [0.95, 5.98, 42.33], [-0.1, 0.04, 42.33], [3.06, 4.5, 42.33], [-1.15, 0.78, 40.97], [-7.45, 5.24, 40.97], [3.06, 4.5, 39.61], [-2.2, 1.52, 39.61], [0.95, 5.98, 39.61], [-7.46, 5.24, 38.25], [-1.15, 0.78, 38.25], [0.95, 5.98, 36.89], [-0.1, 0.04, 36.89], [3.06, 4.5, 36.89], [-1.13, 0.78, 35.5], [-7.43, 5.24, 35.52], [3.06, 4.49, 34.21], [-2.2, 1.52, 34.16], [0.96, 5.97, 34.19], [-3.31, 11.12, 32.81], [-1.2, 0.76, 32.71], [0.95, 5.98, 31.43], [-0.03, -0.02, 31.5], [2.93, 4.58, 31.21], [-7.34, 5.26, 30.14], [-0.89, 5.05, 48.85], [-1.18, 3.04, 47.83], [-2.09, 5.9, 47.74], [-3.4, 4.6, 48.0], [-3.26, 6.73, 46.49], [-1.21, 5.28, 46.3], [-3.26, 4.51, 45.02], [-0.09, 4.49, 45.06], [-1.14, 3.0, 45.05], [-1.12, 5.22, 43.65], [-3.23, 6.71, 43.71], [-5.35, 5.98, 42.33], [-2.2, 5.98, 42.33], [-3.25, 4.5, 42.33], [-3.25, 6.73, 40.97], [-1.15, 5.24, 40.97], [-3.25, 4.5, 39.61], [-4.3, 7.47, 39.61], [-5.35, 5.98, 39.61], [-1.15, 5.24, 38.25], [-3.25, 6.72, 38.25], [-5.35, 5.98, 36.89], [-2.2, 5.98, 36.89], [-3.25, 4.5, 36.89], [-3.24, 6.68, 35.48], [-1.13, 5.21, 35.54], [-3.26, 4.49, 34.17], [-4.29, 7.47, 34.14], [-5.35, 5.97, 34.08], [-1.17, 5.28, 32.84], [-3.29, 6.79, 32.63], [-5.36, 5.95, 31.35], [-2.12, 5.94, 31.48], [-3.33, 4.55, 31.37], [-1.09, 5.19, 30.17], [-5.09, 8.02, 48.85], [-5.39, 6.01, 47.83], [2.12, 2.93, 47.74], [0.8, 1.63, 48.0], [0.95, 3.76, 46.49], [-5.41, 8.25, 46.3], [0.94, 1.53, 45.02], [-4.29, 7.46, 45.06], [-5.34, 5.97, 45.05], [-5.33, 8.19, 43.65], [0.97, 3.74, 43.71], [-1.15, 3.01, 42.33], [2.0, 3.01, 42.33], [0.95, 1.52, 42.33], [0.95, 3.75, 40.97], [-5.35, 8.21, 40.97], [0.95, 1.52, 39.61], [-0.1, 4.5, 39.61], [-1.15, 3.01, 39.61], [-5.35, 8.21, 38.25], [0.95, 3.75, 38.25], [-1.15, 3.01, 36.89], [2.0, 3.01, 36.89], [0.95, 1.52, 36.89], [0.97, 3.72, 35.49], [-5.33, 8.17, 35.58], [0.95, 1.53, 34.17], [-0.09, 4.49, 34.15], [-1.13, 3.0, 34.13], [-5.4, 8.32, 32.99], [0.96, 3.8, 32.71], [-1.13, 3.04, 31.31], [2.12, 2.93, 31.53], [0.85, 1.59, 31.45], [-5.15, 7.98, 30.48]], "largest_force_eV_per_A": 0.049}, "notes_on_the_results": {"warnings": ["In the slab of LaAlO₃, the elements' potentials have shifted from the bulk's by amounts that differ by 0.42 eV, and their mean places its edges.", "LaAlO₃'s bare levels, and so the dipole, are those of its partly filled plane, and may be far from a real surface's. So may the line-up, where the crystals hardly bond."]}, "run_times": ["structure search with the learned potential PET-MAD and D3 (206 atoms): 504 s on 16 vCPUs (AMD EPYC).", "r²SCAN+rVV10 potentials and edges of a bulk crystal in our DFT code, 2 runs (2 to 5 atoms): 3 to 4 s each on 16 vCPUs (AMD EPYC).", "HSE06 band edges of a bulk crystal in our DFT code, 2 runs (2 to 5 atoms): 5 s each on 16 vCPUs (AMD EPYC).", "r²SCAN+rVV10 relaxation of a slab in our DFT code, 3 runs (66 to 206 atoms): 69 to 1,173 s each on 16 vCPUs (AMD EPYC, Intel Xeon).", "r²SCAN+rVV10 single point of a slab in our DFT code, 3 runs (66 to 206 atoms): 50 to 405 s each on 16 vCPUs (AMD EPYC, Intel Xeon)."]}